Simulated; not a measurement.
{"formula": "CaPd5", "space_group": "P6/mmm", "property": "Bader charges", "method": {"name": "r²SCAN, with Bader's analysis of the density", "program": "our DFT code", "known_error": "In our tests on over 100 crystals, our DFT code's and VASP's mean charges of an element differed by 0.01 e in the median, and by about 0.3 e at most, in perchlorates, where our DFT code's match a calculation with all the electrons."}, "notes": ["Sites are numbered by element in the order of the structure's list, and are given only where an element's atoms differ by 0.05 e or more.", "A Bader charge is not an oxidation state: in a salt it's usually smaller, and in an alloy it also counts how the atoms share the space.", "Our own script averages the atoms' charges, and gives any maximum of the density on a bond between two like atoms of a non-metal or metalloid to those atoms.", "Electrons between the atoms, as in an electride, count as an atom's unless the density has a maximum there."], "caution": "The crystal's structure or ground state is in some doubt; see the notes after the results.", "values": {"mean_charges_e": {"Ca": 1.47, "Pd": -0.29}, "charges_of_unlike_sites_e": {"Pd1": -0.33, "Pd2": -0.27}, "mean_basin_volumes_Å3": {"Ca": 13.8, "Pd": 18.7}}, "structure": {"cell": {"a": 5.298, "c": 4.417}, "sites": [["Ca", "1a", 0, 0, 0], ["Pd", "2c", "1/3", "2/3", 0], ["Pd", "3g", 0.5, 0, 0.5]], "relaxed_in": "r²SCAN", "starting_structure": "a guess, made by putting other elements into another crystal's structure, and relaxing or resizing it with learned potentials"}, "ground_state": {"method": "r²SCAN", "program": "our DFT code", "energy_above_hull_meV_per_atom": 8, "magnetic_order": "none"}, "notes_on_the_results": {"notes": ["The remaining notes are on the crystal's structure and ground state.", "The crystal's relaxation began in space group P-62m with 6 atoms in the primitive cell, and ended within 0.03 Å of the higher symmetry of space group P6/mmm.", "Learned potentials relaxed some other structures of this formula and put them higher, and DFT didn't calculate them, so one may still be lower."]}, "run_times": {"this_property": ["Our DFT code, r²SCAN single point with Bader charges (6 atoms, 1,100 k-points): 21 s on 4 vCPUs (Intel Xeon)."]}}